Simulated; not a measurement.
{"formula": "Ni6InBi", "space_group": "P4/mmm", "property": "magnetic ground state among collinear orders", "method": {"name": "r²SCAN", "program": "dft", "known_error": "On metals of V to Ni other than oxides and halides in our tests, it told rightly whether a magnet has a net moment or is an antiferromagnet in 82 of 96, made strong magnets' net moments 14% too large on average, and gave moments to 13 of 22 that have no magnetic order. Its competing phases and elements may have used any of our builds. Put on one zero, their energies agreed within 0.13 meV per atom in nine of ten, but about one magnetic run in fifty ended in another state."}, "notes": ["The moments are spins alone, and a site's is that within a sphere whose radius is about 0.4 of its atom's shortest bond.", "A label such as Ni1 counts that element's sites, in the structure's order.", "The values with spin–orbit coupling rest on a further run, with no atom moved and the spins started along c. All the others leave it out.", "Moments that are too large can reverse the polarisation's sign, as they do in iron.", "In our tests r²SCAN made most magnetic metals' net moments too large, a few by over half. A weak moment can be several times too large, and even a large one may not be real."], "caution": "Some of these results are doubtful; see the notes after them.", "values": {"magnetic_order": "ferromagnetic", "kind_of_order_is_decided_in_this_method": false, "net_moment_μB_per_formula_unit": 0.3, "magnetisation_T": 0.034, "site_moments_μB": {"Ni1": 0.11, "Ni3": 0.06}, "spin_polarisation_at_fermi_level_percent": -52, "with_spin_orbit": {"net_spin_moment_μB_per_formula_unit": 0.27}, "without_it_on_the_same_k_points": {"net_spin_moment_μB_per_formula_unit": 0.26}, "list_of_orders": [{"order": "parallel spins", "energy_meV_per_magnetic_atom": 0}, {"order": "no moments", "energy_meV_per_magnetic_atom": 0.3}]}, "structure": {"cell": {"a": 3.738, "c": 7.474}, "sites": [["Ni", "1a", 0, 0, 0], ["Ni", "1b", 0, 0, 0.5], ["Ni", "4i", 0, 0.5, 0.2449], ["In", "1c", 0.5, 0.5, 0], ["Bi", "1d", 0.5, 0.5, 0.5]], "relaxed_in": "r²SCAN", "starting_structure": "a guess, made by putting other elements into a known structure and scaling its cell"}, "ground_state": {"method": "r²SCAN", "program": "dft", "energy_above_hull_meV_per_atom": 130}, "notes_on_the_results": {"notes": ["By their coarse meshes of k-points, the list's energies can be several meV off.", "The polarisation is averaged over about 0.1 eV, and is negative since it favours the minority spin.", "The magnetic order is undecided, since the lowest states are too close to rank with confidence. One of them has no moments, and the values are for another. DFT often gives a metal weak moments that the real one lacks, so this one's may not be real.", "No state is clearly lower than this one, of those found from seven collinear starts. The list's distances and energies, per magnetic atom, are from rougher runs with fewer k-points, on the structure relaxed from parallel spins. With the full k-points, and relaxed only where that promised a gain, the best other state lies 0.3 meV per magnetic atom higher. One rougher run, whose opposed spins are slight within the atomic spheres, ended 0.4 meV per magnetic atom below parallel spins, and isn't counted among the other states. The atoms that count as magnetic here are 5/6 of the Ni."]}}